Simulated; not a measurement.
{"series": "La in amorphous films", "what_changes": "the film", "about": "These values are gathered from the members' own records, and the series may have further members that aren't given here. A pair of members is compared in the methods that have both. The methods disagree on it if two put it in opposite orders, each by more than any stated margin, and it's otherwise too close to tell if one is within that margin. Signs are counted likewise. A percentage is null where the mean size is within the margin. Agreement between methods doesn't show that they're right.", "quantities": [{"quantity": "the energy of solution from its own crystal, at the stablest charge with the Fermi level at mid-gap, in eV", "methods_and_checks": ["Plane-wave PAW DFT, at Γ, as means over one to four periodic amorphous cells. The cells were quenched by a learned potential, or built by bond switching with an assumed chemistry and annealed by one, and then relaxed by DFT. r²SCAN found the structures. The other methods are single points at its lowest sites and its one or two highest tops, and may themselves prefer others. DD-PBE0 is PBE0 with 1/ε∞ of exact exchange. The guest is one added atom, and a charge is the whole cell's. No energy of solution was checked against a measurement. Mid-gap is at another absolute energy in each film. A missed site leaves an energy too high, most often for a metal that reacts with the film."], "members": [{"member": "amorphous AlN", "note": "Its charge is +1. r²SCAN's cells give -1.10, 0.13 and 0.35. Some have doubts on their site or state.", "r²SCAN": -0.21, "r²SCAN+rVV10": -0.48, "PBEsol": -0.61}, {"member": "amorphous Al₂O₃", "note": "Some have doubts on their site or state.", "r²SCAN": -3.96, "r²SCAN+rVV10": -4.33, "PBEsol": -4.17}, {"member": "amorphous Al₂SiO₅", "note": "Its charge is +3. r²SCAN's cells give -4.17 and -3.52.", "r²SCAN": -3.85, "r²SCAN+rVV10": -4.22, "PBEsol": -3.86}, {"member": "amorphous Al₃O₃N", "note": "Its charge is +3. r²SCAN's cells give -0.98 and -2.90.", "r²SCAN": -1.94, "r²SCAN+rVV10": -2.28, "PBEsol": -2.28}, {"member": "amorphous As₂Se₃", "note": "Its charge is +1. r²SCAN's cells give -5.12 and -5.78. Some have doubts on their site or state.", "r²SCAN": -5.45, "r²SCAN+rVV10": -5.63, "PBEsol": -5.04}, {"member": "amorphous CaMgSi₂O₆", "note": "Its charge is +3. r²SCAN's cells give -4.78 and -4.80.", "r²SCAN": -4.79, "r²SCAN+rVV10": -5.15, "PBEsol": -4.6}, {"member": "amorphous Ga₂O₃", "note": "Its charge is +3. r²SCAN's cells give -8.06 and -7.76.", "r²SCAN": -7.91, "r²SCAN+rVV10": -8.27, "PBEsol": -7.72}, {"member": "amorphous GeO₂", "note": "Its charge is +1. r²SCAN's cells give -6.69 and -6.69.", "r²SCAN": -6.69, "r²SCAN+rVV10": -6.8, "PBEsol": -6.25}, {"member": "amorphous GeSe", "note": "Its charge is +1. r²SCAN's cells give -4.11 and -3.97.", "r²SCAN": -4.04, "r²SCAN+rVV10": -4.24, "PBEsol": -4.11}, {"member": "amorphous GeSe₂", "note": "Its charge is +1. r²SCAN's cells give -5.25, -4.63 and -4.99. Some have doubts on their site or state.", "r²SCAN": -4.96, "r²SCAN+rVV10": -5.12, "PBEsol": -4.68}, {"member": "amorphous GeS₂", "note": "Its charge is +1. r²SCAN's cells give -4.79 and -5.02. The search found the cell lower at mid-gap at charge 0, which has no value. Some have doubts on their site or state.", "r²SCAN": -4.9, "r²SCAN+rVV10": -5.04, "PBEsol": -4.54}, {"member": "amorphous Ge₂As₃Se₅", "note": "Its charge is +1. r²SCAN's cells give -4.01 and -4.42. Some have doubts on their site or state.", "r²SCAN": -4.22, "r²SCAN+rVV10": -4.41, "PBEsol": -4.09}, {"member": "amorphous HfAl₂O₅", "note": "Its charge is +3. r²SCAN's cells give -4.96 and -4.02.", "r²SCAN": -4.49, "r²SCAN+rVV10": -4.85, "PBEsol": -4.29}, {"member": "amorphous HfO₂", "note": "Its charge is +3. r²SCAN's cells give -2.90, -4.35, -4.55 and -6.17.", "r²SCAN": -4.5, "r²SCAN+rVV10": -4.88, "PBEsol": -4.35}, {"member": "amorphous HfSiO₄", "note": "Its charge is +3. r²SCAN's cells give -5.09, -5.66 and -5.00. Some have doubts on their site or state.", "r²SCAN": -5.25, "r²SCAN+rVV10": -5.52, "PBEsol": -4.76}, {"member": "amorphous Hf₂Si₂O₅N₂", "note": "Its charge is +3. r²SCAN's cells give -3.06 and -3.46.", "r²SCAN": -3.26, "r²SCAN+rVV10": -3.64, "PBEsol": -3.18}, {"member": "amorphous InGaZnO₄", "note": "Its charge is +3. r²SCAN's cells give -8.44, -8.30 and -7.99.", "r²SCAN": -8.24, "r²SCAN+rVV10": -8.61, "PBEsol": -8.11}, {"member": "amorphous In₂O₃", "note": "Its charge is +3. r²SCAN's cells give -7.42 and -9.28.", "r²SCAN": -8.35, "r²SCAN+rVV10": -8.71, "PBEsol": -8.39}, {"member": "amorphous LaAlO₃", "note": "Its charge is +3. r²SCAN's cells give -3.63 and -4.40.", "r²SCAN": -4.01, "r²SCAN+rVV10": -4.4, "PBEsol": -3.96}, {"member": "amorphous La₂Hf₂O₇", "note": "Its charge is +3. r²SCAN's cells give -3.56 and -3.93.", "r²SCAN": -3.74, "r²SCAN+rVV10": -4.16, "PBEsol": -3.7}, {"member": "amorphous La₂O₃", "note": "Its charge is +3. r²SCAN's cells give -4.10. Cell 1 partly crystallised and is left out, though other metals' means in this film may include it. Cell 2 partly crystallised and is left out, though other metals' means in this film may include it.", "r²SCAN": -4.1, "r²SCAN+rVV10": -4.48, "PBEsol": -4.2}, {"member": "amorphous La₂Si₂O₇", "note": "Its charge is +3. r²SCAN's cells give -4.90 and -4.77.", "r²SCAN": -4.83, "r²SCAN+rVV10": -5.2, "PBEsol": -4.5}, {"member": "amorphous MgAl₂O₄", "note": "Its charge is +3. r²SCAN's cells give -2.73 and -3.75.", "r²SCAN": -3.24, "r²SCAN+rVV10": -3.59, "PBEsol": -3.43}, {"member": "amorphous MgSiO₃", "note": "Its charge is +3. r²SCAN's cells give -3.97 and -5.12.", "r²SCAN": -4.55, "r²SCAN+rVV10": -4.88, "PBEsol": -4.41}, {"member": "amorphous Na₂Si₂O₅", "note": "Its charge is +3. r²SCAN's cells give -4.27 and -4.53.", "r²SCAN": -4.4, "r²SCAN+rVV10": -4.75, "PBEsol": -4.05}, {"member": "amorphous Nb₂O₅", "note": "Its charge is +3. r²SCAN's cells give -9.36 and -9.48. Some have doubts on their site or state.", "r²SCAN": -9.42, "r²SCAN+rVV10": -9.67, "PBEsol": -8.57}, {"member": "amorphous Sc₂O₃", "note": "Its charge is +3. r²SCAN's cells give -4.58 and -4.60.", "r²SCAN": -4.59, "r²SCAN+rVV10": -4.9, "PBEsol": -4.46}, {"member": "amorphous SiBCN with 8% H", "note": "Some have doubts on their site or state.", "r²SCAN": -3.4, "r²SCAN+rVV10": -3.61, "PBEsol": -3.18}, {"member": "amorphous SiOCN with 11% H", "note": "Its charge is +1. r²SCAN's cells give -2.93, -2.01 and -2.10.", "r²SCAN": -2.35, "r²SCAN+rVV10": -2.57, "PBEsol": -1.98}, {"member": "amorphous SiO₂", "note": "Its charge is +1. r²SCAN's cells give -1.60, -1.54, -1.47 and -1.52.", "r²SCAN": -1.53, "r²SCAN+rVV10": -1.75, "PBEsol": -1.3}, {"member": "amorphous SiO₂ of low density", "note": "Its charge is +1. r²SCAN's cells give -1.27 and -1.39. The cells are too small for a higher charge, which may be stabler.", "r²SCAN": -1.33, "r²SCAN+rVV10": -1.51, "PBEsol": -1.14}, {"member": "amorphous SiO₂ of ordinary density, built by bond switching", "note": "Its charge is +1. r²SCAN's cells give -0.90 and -2.01.", "r²SCAN": -1.46, "r²SCAN+rVV10": -1.66, "PBEsol": -1.2}, {"member": "amorphous SiO₂ with one OH group to six Si", "r²SCAN": -4.27, "r²SCAN+rVV10": -4.44, "PBEsol": -3.6}, {"member": "amorphous SiOₓ with x = 1.5", "note": "Its charge is +1. r²SCAN's cells give -0.87 and -0.47.", "r²SCAN": -0.67, "r²SCAN+rVV10": -0.87, "PBEsol": -0.53}, {"member": "amorphous SiOₓ with x = 1.75", "note": "Its charge is +1. r²SCAN's cells give -0.87 and -0.93.", "r²SCAN": -0.9, "r²SCAN+rVV10": -1.09, "PBEsol": -0.72}, {"member": "amorphous Si₂N₂O", "note": "Some have doubts on their site or state.", "r²SCAN": -2.79, "r²SCAN+rVV10": -3.08, "PBEsol": -2.6}, {"member": "amorphous Si₃N₄", "note": "Its charge is +1. r²SCAN's cells give -2.16, -1.44, -2.65 and -2.21. Some have doubts on their site or state.", "r²SCAN": -2.12, "r²SCAN+rVV10": -2.41, "PBEsol": -2.1}, {"member": "amorphous Si₄O₅N₂", "note": "Its charge is +1. r²SCAN's cells give -2.65 and -3.07.", "r²SCAN": -2.86, "r²SCAN+rVV10": -3.1, "PBEsol": -2.46}, {"member": "amorphous SnO₂", "note": "Its charge is +3. r²SCAN's cells give -9.90 and -9.70.", "r²SCAN": -9.8, "r²SCAN+rVV10": -10.15, "PBEsol": -9.52}, {"member": "amorphous SrTiO₃", "note": "Its charge is +3. r²SCAN's cells give -6.03 and -5.21.", "r²SCAN": -5.62, "r²SCAN+rVV10": -5.87, "PBEsol": -5.09}, {"member": "amorphous Ta₂O₅", "note": "Its charge is +3. r²SCAN's cells give -7.62, -7.94 and -7.55. Some have doubts on their site or state.", "r²SCAN": -7.71, "r²SCAN+rVV10": -8.0, "PBEsol": -7.22}, {"member": "amorphous Ta₃N₅", "note": "Its charge is +3. r²SCAN's cells give -6.12 and -6.28.", "r²SCAN": -6.2, "r²SCAN+rVV10": -6.58, "PBEsol": -6.15}, {"member": "amorphous TeO₂", "note": "Its charge is +3. r²SCAN's cells give -6.10 and -7.40.", "r²SCAN": -6.75, "r²SCAN+rVV10": -7.05, "PBEsol": -6.5}, {"member": "amorphous TiO₂", "note": "Its charge is +3. r²SCAN's cells give -8.92, -9.71 and -9.87. Some have doubts on their site or state.", "r²SCAN": -9.5, "PBEsol": -8.9}, {"member": "amorphous TiSi₂O₆", "note": "Its charge is +3. r²SCAN's cells give -6.25 and -6.13. Some have doubts on their site or state.", "r²SCAN": -6.19, "r²SCAN+rVV10": -6.37, "PBEsol": -5.46}, {"member": "amorphous WO₃", "note": "Its charge is +3. r²SCAN's cells give -10.71 and -11.92. Some have doubts on their site or state.", "r²SCAN": -11.32, "r²SCAN+rVV10": -11.42, "PBEsol": -10.23}, {"member": "amorphous Y₂O₃", "note": "Its charge is +3. r²SCAN's cells give -5.71. Cell 1 partly crystallised and is left out, though other metals' means in this film may include it.", "r²SCAN": -5.71, "r²SCAN+rVV10": -6.12, "PBEsol": -5.47}, {"member": "amorphous Y₂Si₂O₇", "note": "Its charge is +3. r²SCAN's cells give -4.28 and -4.16.", "r²SCAN": -4.22, "r²SCAN+rVV10": -4.62, "PBEsol": -4.01}, {"member": "amorphous ZnSnO₃", "note": "Its charge is +3. r²SCAN's cells give -7.72 and -8.28.", "r²SCAN": -8.0, "r²SCAN+rVV10": -8.36, "PBEsol": -8.12}, {"member": "amorphous Zn₂SiO₄", "note": "Its charge is +3. r²SCAN's cells give -6.30 and -7.42.", "r²SCAN": -6.86, "r²SCAN+rVV10": -7.2}, {"member": "amorphous ZrO₂", "note": "Its charge is +3. r²SCAN's cells give -5.19, -6.97 and -6.19. Some have doubts on their site or state.", "r²SCAN": -6.12, "r²SCAN+rVV10": -6.45, "PBEsol": -5.9}, {"member": "amorphous ZrSiO₄", "r²SCAN": -5.88, "r²SCAN+rVV10": -6.14, "PBEsol": -5.37}, {"member": "amorphous Zr₂Al₂O₇", "note": "Its charge is +3. r²SCAN's cells give -3.33 and -5.24.", "r²SCAN": -4.28, "r²SCAN+rVV10": -4.58, "PBEsol": -4.05}, {"member": "amorphous silicon oxycarbide with 9% C and no H", "note": "Its charge is +1. r²SCAN's cells give -2.23, -1.35 and -2.76.", "r²SCAN": -2.11, "r²SCAN+rVV10": -2.26, "PBEsol": -1.8}, {"member": "amorphous sp²-bonded BN", "note": "Its charge is +1. r²SCAN's cells give -3.74, -1.39 and -4.44. Some have doubts on their site or state.", "r²SCAN": -3.19, "PBEsol": -3.13}, {"member": "borosilicate glass with four B to 15 Si", "note": "Its charge is +1. r²SCAN's cells give -1.59 and -1.21.", "r²SCAN": -1.4, "r²SCAN+rVV10": -1.58}, {"member": "densified amorphous SiO₂", "note": "Its charge is +1. r²SCAN's cells give -1.80 and -1.91.", "r²SCAN": -1.85, "r²SCAN+rVV10": -2.1, "PBEsol": -1.62}, {"member": "fluorosilicate glass (SiOF) with 7% F", "note": "Its charge is +1. r²SCAN's cells give -1.79, -1.96 and -1.64.", "r²SCAN": -1.79, "r²SCAN+rVV10": -1.99, "PBEsol": -1.56}, {"member": "hydrogenated amorphous carbon (a-C:H) with 36% H", "note": "Its charge is +1. r²SCAN's cells give 0.71 and -0.87. Some have doubts on their site or state.", "PBEsol": 0.05}, {"member": "hydrogenated amorphous silicon carbide (SiC:H) with 42% H", "note": "Its charge is +1. r²SCAN's cells give 0.19, 0.10 and 0.51.", "r²SCAN": 0.27, "r²SCAN+rVV10": 0.07, "PBEsol": 0.5}, {"member": "hydrogenated amorphous silicon carbonitride (SiCN:H) with 21% H", "note": "Its charge is +1. r²SCAN's cells give -4.80 and -3.12. Some have doubts on their site or state.", "r²SCAN": -3.96, "r²SCAN+rVV10": -4.22, "PBEsol": -3.65}, {"member": "hydrogenated amorphous silicon carbonitride (SiCN:H) with 39% H", "note": "Its charge is +1. r²SCAN's cells give -1.03, -1.42, -0.54 and -1.27.", "r²SCAN": -1.07, "r²SCAN+rVV10": -1.27}, {"member": "hydrogenated amorphous silicon nitride (SiN:H) with 20% H", "note": "Its charge is +1. r²SCAN's cells give -3.29, -2.89, -3.60 and -2.90. Some have doubts on their site or state.", "r²SCAN": -3.17, "r²SCAN+rVV10": -3.48, "PBEsol": -2.95}, {"member": "hydrogenated amorphous silicon, with 10% H", "note": "Its charge is +1. r²SCAN's cells give -2.10, -1.51 and -2.54. Some have doubts on their site or state.", "r²SCAN+rVV10": -2.23, "PBEsol": -1.99}, {"member": "organosilicate glass (SiCOH) with CH₂ as a quarter of its bridges", "note": "Its charge is +1. r²SCAN's cells give -0.26, -0.09 and -1.42.", "r²SCAN": -0.59, "r²SCAN+rVV10": -0.8, "PBEsol": -0.18}, {"member": "organosilicate glass (SiCOH) with one methyl group to each Si", "note": "Its charge is +1. r²SCAN's cells give -0.37, -1.39 and -0.48. The cells are too small for a higher charge, which may be stabler.", "r²SCAN+rVV10": -0.94, "PBEsol": -0.56}, {"member": "organosilicate glass (SiCOH) with one methyl group to three Si", "note": "Its charge is +1. r²SCAN's cells give -1.22, -1.08 and -1.54. The cells are too small for a higher charge, which may be stabler.", "r²SCAN": -1.28, "r²SCAN+rVV10": -1.45, "PBEsol": -1.09}, {"member": "organosilicate glass (SiCOH) with two methyl groups to three Si", "note": "Its charge is +1. r²SCAN's cells give -1.32, -0.71, -1.21 and -0.91. The cells are too small for a higher charge, which may be stabler.", "r²SCAN+rVV10": -1.25, "PBEsol": -0.84}, {"member": "phosphosilicate glass with one P to eight Si", "note": "Its charge is +1. r²SCAN's cells give -3.79, -4.02 and -3.55.", "r²SCAN": -3.79, "r²SCAN+rVV10": -4.0, "PBEsol": -3.42}, {"member": "porous organosilicate glass (SiCOH) with two methyl groups to three Si", "note": "Its charge is +1. r²SCAN's cells give -1.50, -1.05 and -1.32. The cells are too small for a higher charge, which may be stabler.", "r²SCAN": -1.29, "r²SCAN+rVV10": -1.34, "PBEsol": -1.13}, {"member": "silicon-rich hydrogenated amorphous silicon nitride (SiN:H) with 13% H", "note": "Its charge is +1. r²SCAN's cells give -1.69 and -1.18.", "r²SCAN": -1.43, "r²SCAN+rVV10": -1.7, "PBEsol": -1.28}]}, {"quantity": "the energy of solution from the free atom, at the stablest charge with the Fermi level at mid-gap, in eV", "methods_and_checks": ["Plane-wave PAW DFT, at Γ, as means over one to four periodic amorphous cells. The cells were quenched by a learned potential, or built by bond switching with an assumed chemistry and annealed by one, and then relaxed by DFT. r²SCAN found the structures. The other methods are single points at its lowest sites and its one or two highest tops, and may themselves prefer others. DD-PBE0 is PBE0 with 1/ε∞ of exact exchange. The guest is one added atom, and a charge is the whole cell's. No energy of solution was checked against a measurement. Mid-gap is at another absolute energy in each film. A missed site leaves an energy too high, most often for a metal that reacts with the film."], "members": [{"member": "amorphous AlN", "note": "Its charge is +1. r²SCAN's cells give -5.03, -3.80 and -3.58. Some have doubts on their site or state.", "r²SCAN": -4.14, "r²SCAN+rVV10": -4.7, "PBEsol": -5.35, "HSE06": -4.42, "DD-PBE0": -4.42}, {"member": "amorphous Al₂O₃", "note": "Some have doubts on their site or state.", "r²SCAN": -7.89, "r²SCAN+rVV10": -8.54, "PBEsol": -8.92, "HSE06": -8.67, "DD-PBE0": -9.37}, {"member": "amorphous Al₂SiO₅", "note": "Its charge is +3. r²SCAN's cells give -8.10 and -7.45.", "r²SCAN": -7.78, "r²SCAN+rVV10": -8.44, "PBEsol": -8.6, "HSE06": -8.35, "DD-PBE0": -9.09}, {"member": "amorphous Al₃O₃N", "r²SCAN": -5.87, "r²SCAN+rVV10": -6.5, "PBEsol": -7.02, "HSE06": -6.51, "DD-PBE0": -6.86}, {"member": "amorphous As₂Se₃", "note": "Its charge is +1. r²SCAN's cells give -9.05 and -9.71. Some have doubts on their site or state.", "r²SCAN": -9.38, "r²SCAN+rVV10": -9.85, "PBEsol": -9.78, "HSE06": -9.22, "DD-PBE0": -9.1}, {"member": "amorphous CaMgSi₂O₆", "note": "Its charge is +3. r²SCAN's cells give -8.71 and -8.73.", "r²SCAN": -8.72, "r²SCAN+rVV10": -9.36, "PBEsol": -9.34, "HSE06": -9.3, "DD-PBE0": -10.17}, {"member": "amorphous Ga₂O₃", "note": "Its charge is +3. r²SCAN's cells give -11.99 and -11.69.", "r²SCAN": -11.84, "r²SCAN+rVV10": -12.48, "PBEsol": -12.46, "HSE06": -12.27, "DD-PBE0": -12.61}, {"member": "amorphous GeO₂", "note": "Its charge is +1 in r²SCAN, r²SCAN+rVV10, PBEsol and HSE06; +3 in DD-PBE0. r²SCAN's cells give -10.62 and -10.62.", "r²SCAN": -10.62, "r²SCAN+rVV10": -11.01, "PBEsol": -11.0, "HSE06": -10.54, "DD-PBE0": -10.61}, {"member": "amorphous GeSe", "note": "Its charge is +1. r²SCAN's cells give -8.03 and -7.90.", "r²SCAN": -7.97, "r²SCAN+rVV10": -8.46, "PBEsol": -8.85, "HSE06": -7.86, "DD-PBE0": -7.91}, {"member": "amorphous GeSe₂", "note": "Its charge is +1. r²SCAN's cells give -9.18, -8.56 and -8.92. Some have doubts on their site or state.", "r²SCAN": -8.89, "r²SCAN+rVV10": -9.34, "PBEsol": -9.43, "HSE06": -8.73, "DD-PBE0": -8.68}, {"member": "amorphous GeS₂", "note": "Its charge is +1. r²SCAN's cells give -8.71 and -8.94. The search found the cell lower at mid-gap at charge 0, which has no value. Some have doubts on their site or state.", "r²SCAN": -8.83, "r²SCAN+rVV10": -9.26, "PBEsol": -9.28, "HSE06": -8.61, "DD-PBE0": -8.62}, {"member": "amorphous Ge₂As₃Se₅", "note": "Its charge is +1. r²SCAN's cells give -7.94 and -8.35. Some have doubts on their site or state.", "r²SCAN": -8.15, "r²SCAN+rVV10": -8.63, "PBEsol": -8.84, "HSE06": -8.07, "DD-PBE0": -8.01}, {"member": "amorphous HfAl₂O₅", "note": "Its charge is +3. r²SCAN's cells give -8.89 and -7.94.", "r²SCAN": -8.42, "r²SCAN+rVV10": -9.07, "PBEsol": -9.03, "HSE06": -8.86, "DD-PBE0": -9.2}, {"member": "amorphous HfO₂", "r²SCAN": -8.42, "r²SCAN+rVV10": -9.1, "PBEsol": -9.1, "HSE06": -8.71, "DD-PBE0": -8.7}, {"member": "amorphous HfSiO₄", "note": "Its charge is +3. r²SCAN's cells give -9.02, -9.59 and -8.93. Some have doubts on their site or state.", "r²SCAN": -9.18, "r²SCAN+rVV10": -9.74, "PBEsol": -9.51, "HSE06": -9.58, "DD-PBE0": -10.04}, {"member": "amorphous Hf₂Si₂O₅N₂", "note": "Its charge is +3. r²SCAN's cells give -6.99 and -7.39.", "r²SCAN": -7.19, "r²SCAN+rVV10": -7.85, "PBEsol": -7.93, "HSE06": -7.33, "DD-PBE0": -7.45}, {"member": "amorphous InGaZnO₄", "note": "Its charge is +3. r²SCAN's cells give -12.37, -12.23 and -11.92.", "r²SCAN": -12.17, "r²SCAN+rVV10": -12.82, "PBEsol": -12.85, "HSE06": -12.7, "DD-PBE0": -12.84}, {"member": "amorphous In₂O₃", "note": "Its charge is +3. r²SCAN's cells give -11.35 and -13.21.", "r²SCAN": -12.28, "r²SCAN+rVV10": -12.92, "PBEsol": -13.13, "HSE06": -13.01, "DD-PBE0": -13.0}, {"member": "amorphous LaAlO₃", "note": "Its charge is +3. r²SCAN's cells give -7.56 and -8.33.", "r²SCAN": -7.94, "r²SCAN+rVV10": -8.62, "PBEsol": -8.71, "HSE06": -8.22, "DD-PBE0": -8.49}, {"member": "amorphous La₂Hf₂O₇", "note": "Its charge is +3. r²SCAN's cells give -7.49 and -7.86.", "r²SCAN": -7.67, "r²SCAN+rVV10": -8.37, "PBEsol": -8.45, "HSE06": -7.95, "DD-PBE0": -7.99}, {"member": "amorphous La₂O₃", "note": "Its charge is +3. r²SCAN's cells give -8.03. Cell 1 partly crystallised and is left out, though other metals' means in this film may include it. Cell 2 partly crystallised and is left out, though other metals' means in this film may include it.", "r²SCAN": -8.03, "r²SCAN+rVV10": -8.7, "PBEsol": -8.94, "HSE06": -8.64, "DD-PBE0": -8.65}, {"member": "amorphous La₂Si₂O₇", "note": "Its charge is +3. r²SCAN's cells give -8.83 and -8.70.", "r²SCAN": -8.76, "r²SCAN+rVV10": -9.42, "PBEsol": -9.25, "HSE06": -8.78, "DD-PBE0": -9.14}, {"member": "amorphous MgAl₂O₄", "note": "Its charge is +3. r²SCAN's cells give -6.65 and -7.68.", "r²SCAN": -7.17, "r²SCAN+rVV10": -7.81, "PBEsol": -8.17, "HSE06": -7.88, "DD-PBE0": -8.57}, {"member": "amorphous MgSiO₃", "note": "Its charge is +3. r²SCAN's cells give -7.90 and -9.05.", "r²SCAN": -8.47, "r²SCAN+rVV10": -9.1, "PBEsol": -9.15, "HSE06": -9.18, "DD-PBE0": -10.09}, {"member": "amorphous Na₂Si₂O₅", "note": "Its charge is +3. r²SCAN's cells give -8.20 and -8.46.", "r²SCAN": -8.33, "r²SCAN+rVV10": -8.96, "PBEsol": -8.79, "HSE06": -8.92, "DD-PBE0": -10.04}, {"member": "amorphous Nb₂O₅", "note": "Its charge is +3. r²SCAN's cells give -13.29 and -13.41. Some have doubts on their site or state.", "r²SCAN": -13.35, "r²SCAN+rVV10": -13.88, "PBEsol": -13.32, "HSE06": -13.65, "DD-PBE0": -13.52}, {"member": "amorphous Sc₂O₃", "note": "Its charge is +3. r²SCAN's cells give -8.51 and -8.53.", "r²SCAN": -8.52, "r²SCAN+rVV10": -9.12, "PBEsol": -9.21, "HSE06": -8.53, "DD-PBE0": -8.54}, {"member": "amorphous SiBCN with 8% H", "note": "Its charge is +1. r²SCAN's cells give -6.98, -7.38 and -7.61. Some have doubts on their site or state.", "r²SCAN": -7.33, "r²SCAN+rVV10": -7.83, "PBEsol": -7.92, "HSE06": -7.3, "DD-PBE0": -7.34}, {"member": "amorphous SiOCN with 11% H", "note": "Its charge is +1. r²SCAN's cells give -6.86, -5.93 and -6.03.", "r²SCAN": -6.27, "r²SCAN+rVV10": -6.78, "PBEsol": -6.72, "HSE06": -6.17, "DD-PBE0": -6.29}, {"member": "amorphous SiO₂", "note": "Its charge is +1. r²SCAN's cells give -5.53, -5.47, -5.40 and -5.44.", "r²SCAN": -5.46, "r²SCAN+rVV10": -5.96, "PBEsol": -6.05, "HSE06": -5.5, "DD-PBE0": -5.66}, {"member": "amorphous SiO₂ of low density", "note": "Its charge is +1. r²SCAN's cells give -5.20 and -5.32. The cells are too small for a higher charge, which may be stabler.", "r²SCAN": -5.26, "r²SCAN+rVV10": -5.73, "PBEsol": -5.88, "HSE06": -5.35, "DD-PBE0": -5.58}, {"member": "amorphous SiO₂ of ordinary density, built by bond switching", "note": "Its charge is +1 in r²SCAN, r²SCAN+rVV10, PBEsol and HSE06; +2 in DD-PBE0. r²SCAN's cells give -4.83 and -5.94.", "r²SCAN": -5.39, "r²SCAN+rVV10": -5.88, "PBEsol": -5.94, "HSE06": -5.46, "DD-PBE0": -5.71}, {"member": "amorphous SiO₂ with one OH group to six Si", "note": "Its charge is +1. r²SCAN's cells give -7.73, -8.50 and -8.35.", "r²SCAN": -8.19, "r²SCAN+rVV10": -8.65, "PBEsol": -8.34, "HSE06": -8.1, "DD-PBE0": -8.42}, {"member": "amorphous SiOₓ with x = 1.5", "note": "Its charge is +1. r²SCAN's cells give -4.80 and -4.40.", "r²SCAN": -4.6, "r²SCAN+rVV10": -5.09, "PBEsol": -5.27, "HSE06": -4.31, "DD-PBE0": -4.27}, {"member": "amorphous SiOₓ with x = 1.75", "note": "Its charge is +1. r²SCAN's cells give -4.80 and -4.86.", "r²SCAN": -4.83, "r²SCAN+rVV10": -5.31, "PBEsol": -5.46, "HSE06": -4.66, "DD-PBE0": -4.6}, {"member": "amorphous Si₂N₂O", "note": "Its charge is +1. r²SCAN's cells give -5.89, -8.08 and -6.17. Some have doubts on their site or state.", "r²SCAN": -6.71, "r²SCAN+rVV10": -7.3, "PBEsol": -7.34, "HSE06": -6.62, "DD-PBE0": -6.72}, {"member": "amorphous Si₃N₄", "note": "Its charge is +1. r²SCAN's cells give -6.09, -5.37, -6.58 and -6.14. Some have doubts on their site or state.", "r²SCAN": -6.04, "r²SCAN+rVV10": -6.63, "PBEsol": -6.84, "HSE06": -6.12, "DD-PBE0": -6.14}, {"member": "amorphous Si₄O₅N₂", "note": "Its charge is +1. r²SCAN's cells give -6.58 and -7.00.", "r²SCAN": -6.79, "r²SCAN+rVV10": -7.32, "PBEsol": -7.21, "HSE06": -6.63, "DD-PBE0": -6.78}, {"member": "amorphous SnO₂", "note": "Its charge is +3. r²SCAN's cells give -13.83 and -13.62.", "r²SCAN": -13.73, "r²SCAN+rVV10": -14.36, "PBEsol": -14.27, "HSE06": -14.61, "DD-PBE0": -14.6}, {"member": "amorphous SrTiO₃", "note": "Its charge is +3. r²SCAN's cells give -9.96 and -9.13.", "r²SCAN": -9.55, "r²SCAN+rVV10": -10.08, "PBEsol": -9.83, "HSE06": -9.58, "DD-PBE0": -9.68}, {"member": "amorphous Ta₂O₅", "note": "Its charge is +3. r²SCAN's cells give -11.55, -11.87 and -11.48. Some have doubts on their site or state.", "r²SCAN": -11.64, "r²SCAN+rVV10": -12.22, "PBEsol": -11.96, "HSE06": -12.01, "DD-PBE0": -11.97}, {"member": "amorphous Ta₃N₅", "note": "Its charge is +3. r²SCAN's cells give -10.04 and -10.21.", "r²SCAN": -10.13, "r²SCAN+rVV10": -10.8, "PBEsol": -10.89, "HSE06": -10.42, "DD-PBE0": -10.06}, {"member": "amorphous TeO₂", "note": "Its charge is +3. r²SCAN's cells give -10.03 and -11.33.", "r²SCAN": -10.68, "r²SCAN+rVV10": -11.26, "PBEsol": -11.25, "HSE06": -10.81, "DD-PBE0": -10.79}, {"member": "amorphous TiO₂", "note": "Its charge is +3. r²SCAN's cells give -12.85, -13.64 and -13.80. Some have doubts on their site or state.", "r²SCAN": -13.43, "r²SCAN+rVV10": -13.98, "PBEsol": -13.64, "HSE06": -13.68, "DD-PBE0": -13.39}, {"member": "amorphous TiSi₂O₆", "note": "Its charge is +3. r²SCAN's cells give -10.18 and -10.06. Some have doubts on their site or state.", "r²SCAN": -10.12, "r²SCAN+rVV10": -10.58, "PBEsol": -10.21, "HSE06": -10.15, "DD-PBE0": -10.67}, {"member": "amorphous WO₃", "note": "Its charge is +3. r²SCAN's cells give -14.64 and -15.85. Some have doubts on their site or state.", "r²SCAN": -15.25, "r²SCAN+rVV10": -15.63, "PBEsol": -14.98, "HSE06": -15.75, "DD-PBE0": -16.07}, {"member": "amorphous Y₂O₃", "note": "Its charge is +3. r²SCAN's cells give -9.64. Cell 1 partly crystallised and is left out, though other metals' means in this film may include it.", "r²SCAN": -9.64, "r²SCAN+rVV10": -10.33, "PBEsol": -10.21, "HSE06": -9.87, "DD-PBE0": -10.04}, {"member": "amorphous Y₂Si₂O₇", "note": "Its charge is +3. r²SCAN's cells give -8.21 and -8.09.", "r²SCAN": -8.15, "r²SCAN+rVV10": -8.84, "PBEsol": -8.75, "HSE06": -8.67, "DD-PBE0": -9.15}, {"member": "amorphous ZnSnO₃", "note": "Its charge is +3. r²SCAN's cells give -11.64 and -12.21.", "r²SCAN": -11.93, "r²SCAN+rVV10": -12.58, "PBEsol": -12.87, "HSE06": -12.57, "DD-PBE0": -12.64}, {"member": "amorphous Zn₂SiO₄", "note": "Its charge is +3. r²SCAN's cells give -10.23 and -11.34.", "r²SCAN": -10.79, "r²SCAN+rVV10": -11.41, "PBEsol": -11.57, "HSE06": -11.27, "DD-PBE0": -11.73}, {"member": "amorphous ZrO₂", "note": "Its charge is +3. r²SCAN's cells give -9.12, -10.90 and -10.12. Some have doubts on their site or state.", "r²SCAN": -10.05, "r²SCAN+rVV10": -10.66, "PBEsol": -10.64, "HSE06": -10.39, "DD-PBE0": -10.33}, {"member": "amorphous ZrSiO₄", "r²SCAN": -9.81, "r²SCAN+rVV10": -10.35, "PBEsol": -10.12, "HSE06": -10.06, "DD-PBE0": -10.32}, {"member": "amorphous Zr₂Al₂O₇", "note": "Its charge is +3. r²SCAN's cells give -7.26 and -9.16.", "r²SCAN": -8.21, "r²SCAN+rVV10": -8.8, "PBEsol": -8.8, "HSE06": -8.7, "DD-PBE0": -8.82}, {"member": "amorphous silicon oxycarbide with 9% C and no H", "note": "Its charge is +1. r²SCAN's cells give -6.15, -5.28 and -6.69.", "r²SCAN": -6.04, "r²SCAN+rVV10": -6.48, "PBEsol": -6.55, "HSE06": -6.01, "DD-PBE0": -6.08}, {"member": "amorphous sp²-bonded BN", "note": "Its charge is +1. r²SCAN's cells give -7.67, -5.32 and -8.37. Some have doubts on their site or state.", "r²SCAN": -7.12, "r²SCAN+rVV10": -7.66, "PBEsol": -7.87, "HSE06": -7.13, "DD-PBE0": -7.17}, {"member": "borosilicate glass with four B to 15 Si", "note": "Its charge is +1. r²SCAN's cells give -5.52 and -5.13.", "r²SCAN": -5.33, "r²SCAN+rVV10": -5.79, "PBEsol": -5.79, "HSE06": -5.31, "DD-PBE0": -5.49}, {"member": "densified amorphous SiO₂", "r²SCAN": -5.78, "r²SCAN+rVV10": -6.31, "PBEsol": -6.36, "HSE06": -5.74, "DD-PBE0": -6.05}, {"member": "fluorosilicate glass (SiOF) with 7% F", "note": "Its charge is +1. r²SCAN's cells give -5.72, -5.89 and -5.57.", "r²SCAN": -5.72, "r²SCAN+rVV10": -6.2, "PBEsol": -6.31, "HSE06": -5.8, "DD-PBE0": -5.93}, {"member": "hydrogenated amorphous carbon (a-C:H) with 36% H", "note": "Its charge is +1. r²SCAN's cells give -3.22 and -4.80. Some have doubts on their site or state.", "r²SCAN": -4.01, "r²SCAN+rVV10": -4.52, "PBEsol": -4.69, "HSE06": -3.71, "DD-PBE0": -3.7}, {"member": "hydrogenated amorphous silicon carbide (SiC:H) with 42% H", "note": "Its charge is +1. r²SCAN's cells give -3.74, -3.82 and -3.42.", "r²SCAN": -3.66, "r²SCAN+rVV10": -4.15, "PBEsol": -4.25, "HSE06": -3.42, "DD-PBE0": -3.44}, {"member": "hydrogenated amorphous silicon carbonitride (SiCN:H) with 21% H", "note": "Its charge is +1. r²SCAN's cells give -8.73 and -7.04. Some have doubts on their site or state.", "r²SCAN": -7.89, "r²SCAN+rVV10": -8.44, "PBEsol": -8.4, "HSE06": -7.71, "DD-PBE0": -7.73}, {"member": "hydrogenated amorphous silicon carbonitride (SiCN:H) with 39% H", "note": "Its charge is +1. r²SCAN's cells give -4.96, -5.35, -4.46 and -5.20.", "r²SCAN": -5.0, "r²SCAN+rVV10": -5.48, "PBEsol": -5.46, "HSE06": -4.86, "DD-PBE0": -4.92}, {"member": "hydrogenated amorphous silicon nitride (SiN:H) with 20% H", "note": "Some have doubts on their site or state.", "r²SCAN": -7.1, "r²SCAN+rVV10": -7.7, "PBEsol": -7.69, "HSE06": -6.94, "DD-PBE0": -7.01}, {"member": "hydrogenated amorphous silicon, with 10% H", "note": "Its charge is +1. r²SCAN's cells give -6.03, -5.44 and -6.47. Some have doubts on their site or state.", "r²SCAN": -5.98, "r²SCAN+rVV10": -6.44, "PBEsol": -6.74, "DD-PBE0": -5.9}, {"member": "organosilicate glass (SiCOH) with CH₂ as a quarter of its bridges", "note": "Its charge is +1. r²SCAN's cells give -4.19, -4.02 and -5.35.", "r²SCAN": -4.52, "r²SCAN+rVV10": -5.01, "PBEsol": -4.92, "HSE06": -4.45, "DD-PBE0": -4.65}, {"member": "organosilicate glass (SiCOH) with one methyl group to each Si", "note": "Its charge is +1. r²SCAN's cells give -4.30, -5.32 and -4.41. The cells are too small for a higher charge, which may be stabler.", "r²SCAN": -4.68, "r²SCAN+rVV10": -5.16, "PBEsol": -5.31, "HSE06": -4.68, "DD-PBE0": -4.81}, {"member": "organosilicate glass (SiCOH) with one methyl group to three Si", "note": "Its charge is +1. r²SCAN's cells give -5.15, -5.01 and -5.47. The cells are too small for a higher charge, which may be stabler.", "r²SCAN": -5.21, "r²SCAN+rVV10": -5.66, "PBEsol": -5.83, "HSE06": -5.29, "DD-PBE0": -5.4}, {"member": "organosilicate glass (SiCOH) with two methyl groups to three Si", "note": "The cells are too small for a higher charge, which may be stabler.", "r²SCAN": -4.97, "r²SCAN+rVV10": -5.47, "PBEsol": -5.58, "HSE06": -4.95, "DD-PBE0": -5.11}, {"member": "phosphosilicate glass with one P to eight Si", "note": "Its charge is +1. r²SCAN's cells give -7.72, -7.95 and -7.48.", "r²SCAN": -7.71, "r²SCAN+rVV10": -8.21, "PBEsol": -8.17, "HSE06": -7.7, "DD-PBE0": -7.98}, {"member": "porous organosilicate glass (SiCOH) with two methyl groups to three Si", "note": "Its charge is +1. r²SCAN's cells give -5.43, -4.98 and -5.25. The cells are too small for a higher charge, which may be stabler.", "r²SCAN": -5.22, "r²SCAN+rVV10": -5.56, "PBEsol": -5.87, "HSE06": -5.47, "DD-PBE0": -5.7}, {"member": "silicon-rich hydrogenated amorphous silicon nitride (SiN:H) with 13% H", "note": "Its charge is +1. r²SCAN's cells give -5.62 and -5.10.", "r²SCAN": -5.36, "r²SCAN+rVV10": -5.92, "PBEsol": -6.03, "HSE06": -5.09, "DD-PBE0": -5.11}]}]}